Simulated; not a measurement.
{"material": "R-3m RbNdSe₂(0001) on I4₁/amd Mg₂NF(101)", "family": "junctions of semiconductors and insulators", "design": {"substrate": "Mg2NF", "film": "RbNdSe2", "fit": 1}, "method": "One abrupt interface between two stoichiometric slabs in vacuum, at 0 K, with the film strained to the substrate. Indices are on the axes of each space group's standard setting. Each crystal was relaxed beforehand in r²SCAN+rVV10 in VASP. The learned potential PET-MAD ranked its faces and endings, and with D3 chose the arrangement, and but for magnetic metals and some other magnets set the film's thinning and inner displacements and each slab's far face, which DFT holds as they are. r²SCAN+rVV10 in our DFT code (PAW, 480 eV, dipole correction) relaxed up to 6 Å on each side of the interface, and the same atoms of each slab alone, for up to three pairs of endings. The values are those of the pair with the highest work of separation less the cost of its two cuts, which is the potential's less what the bare slabs gain in DFT. Band edges are those of the unstrained bulk crystals in HSE06, plus any spin–orbit shift from r²SCAN in VASP, lined up by the atoms' potentials in each slab's middle, and followed to the interface along any field there.", "check_against_measurements": {"summary": "The valence offsets were compared with published measurements on 103 pairs, whatever face was measured, and the conduction offsets on 40, many of them derived from measured gaps. They were 0.91 and 0.93 eV off (root mean square). Half of the valence offsets were within 0.38 eV, but 19 missed by over 1 eV, and the worst by 3.9 eV. Sorted afterwards, those with a face that is said to be made neutral by a partly filled plane, or with a warning of a field, did no better than predicting no change, and those with a gap of over 6 eV were about 1.2 eV off. The work and the dipole are unchecked. About a fifth of the library was added after this comparison: most of its magnets, ordered alloys and semimetals, every crystal of over 24 atoms, and those with Pr, Nd or a noble gas.", "properties": {"valence offset": {"bar": "missed, with a mean error in a change of 0.92 eV, against a bar of 0.35 and 1.76 for predicting no change", "least_change_taken_as_resolved": "0.95 eV"}, "conduction offset": {"bar": "missed, with a mean error in a change of 0.70 eV, against a bar of 0.35 and 1.42 for predicting no change", "least_change_taken_as_resolved": "0.95 eV"}}}, "known_limit": "Our DFT code often warns that a k-mesh, which is shifted off Γ, lacks the crystal's symmetry. For 107 bulk crystals with that warning, the HSE06 gaps were within 0.1 eV of VASP's. Its effect on the slabs is untested.", "warnings": ["The 4f electrons of Nd are held in the core, as for a trivalent atom, by pslibrary's PAW files with an added f projector that was set by agreement with VASP.", "In real RbNdSe₂, 4f levels can lie inside this gap, which may then be narrower, and neither code has them.", "Nothing tests how far the two crystals would react in time, or whether this interface could be grown. Other faces, endings or oxygen contents can give very different values."], "caution": "Some of these results are doubtful; see the notes after them.", "substrate": {"formula": "Mg2NF", "space_group": "I4_1/amd", "lattice_lengths_A": [4.156, 4.156, 9.986], "face": "(101)", "cells_in_the_ending": 1, "outer_planes_before_relaxing": "MgF, MgN at 1.0 Å, MgN at 1.8 Å, MgF at 2.8 Å", "on_the_relaxed_bare_face": "each element's outermost atom lies at a depth of 0.0 Å for F, 0.3 Å for Mg and 1.1 Å for N", "hse06_gap_eV": 3.67, "r2scan_rvv10_gap_without_spin_orbit_coupling_eV": 2.93, "spin_orbit_coupling_included": false, "bare_ionisation_energy_eV": 4.45, "bare_electron_affinity_eV": 0.78}, "film": {"formula": "RbNdSe2", "space_group": "R-3m", "lattice_lengths_A": [4.344, 4.344, 23.773], "face": "(0001)", "cells_in_the_ending": 2, "outer_planes_before_relaxing": "Rb, Se₂ at 2.4 Å", "on_the_relaxed_bare_face": "each element's outermost atom lies at a depth of 0.0 Å for Rb, 2.0 Å for Se and 3.7 Å for Nd", "note": "The lattice lengths are the unstrained crystal's, and the bare levels the strained film's.", "hse06_gap_eV": 2.51, "r2scan_rvv10_gap_without_spin_orbit_coupling_eV": 2.18, "spin_orbit_coupling_included": true, "bare_ionisation_energy_eV": 1.82, "bare_electron_affinity_eV": -0.69}, "fit": "6 cells of RbNdSe₂(0001) on 4 of Mg₂NF(101), with [11-20] along [010], in 89.9 Å² and 232 atoms; the film is strained by −4.2% and −4.3% in the plane and +3.6% along its normal", "values": {"valence_offset_eV": 1.93, "conduction_offset_eV": 0.77, "work_of_separation_J_per_m2": 0.27, "shortest_distance_across_A": 2.8, "interface_dipole_eV": -0.7, "alignment": "staggered (type II), with the lower conduction edge in Mg₂NF and the higher valence edge in RbNdSe₂"}, "standard_errors": {}, "definitions": {"valence_offset_eV": "The film's valence edge less the substrate's.", "conduction_offset_eV": "The film's conduction edge less the substrate's.", "work_of_separation_J_per_m2": "The energy to part the interface into two relaxed slabs, with the film still strained.", "shortest_distance_across_A": "The shortest distance between an atom of the substrate and one of the film.", "interface_dipole_eV": "How far joining raises the film's levels against the substrate's, from where a common vacuum level puts them."}, "search": ["the learned potential PET-MAD, with D3's dispersion, relaxed 32 placings, and has a work of separation of 0.32 J/m² for this one", "Mg₂NF ends, before relaxing and in one cell of its face, in MgF, MgN at 1.0 Å, MgN at 1.8 Å, MgF at 2.8 Å", "RbNdSe₂(0001) is made neutral by a partly filled outer plane, and ends, before relaxing and in 2 cells of its face, in Rb, Se₂ at 2.4 Å", "the potential has no spin, and was given La in place of Nd"], "other_endings": [], "bonding": "shortest distance across 2.80 Å (Rb–F, the film's atom first); contacts within 1.17 times their covalent radii and 0.7 Å of both atoms' shortest: Rb–F 3.3 per nm² at 2.80–2.91 Å, Rb–N 2.2 per nm² at 3.10–3.12 Å, Rb–Mg 2.2 per nm² at 3.18–3.52 Å", "structure": {"cell_A": [[4.156, 0.0, 0.0], [0.0, 21.634, 0.0], [0.0, 0.0, 57.6]], "symbols": "F Mg N Mg Mg N Mg F F Mg N Mg Mg N Mg F F Mg N Mg Mg N Mg F F Mg N Mg Mg N Mg F F Mg N Mg Mg N Mg F F Mg N Mg Mg N Mg F F Mg N Mg Mg N Mg F F Mg N Mg Mg N Mg F F Mg N Mg Mg N Mg F F Mg N Mg Mg N Mg F F Mg N Mg Mg N Mg F F Mg N Mg Mg N Mg F F Mg N Mg Mg N Mg F F Mg N Mg Mg N Mg F F Mg N Mg Mg N Mg F F Mg N Mg Mg N Mg F F Mg N Mg Mg N Mg F F Mg N Mg Mg N Mg F F Mg N Mg Mg N Mg F F Mg N Mg Mg N Mg F Rb Se Se Nd Nd Se Se Rb Rb Se Se Nd Nd Se Se Rb Rb Se Se Nd Nd Se Se Rb Rb Se Se Nd Nd Se Se Rb Rb Se Se Nd Nd Se Se Rb Rb Se Se Nd Nd Se Se Rb Rb Se Se Nd Nd Se Se Rb Rb Se Se Nd Nd Se Se Rb Rb Se Se Nd Nd Se Se Rb", "substrate_atoms": 160, "positions_from_the_learned_potential_A": [[2.07, 11.03, 6.71], [4.15, 10.81, 6.99], [2.07, 14.39, 7.77], [4.15, 14.11, 7.85], [2.08, 12.43, 8.4], [4.15, 12.08, 8.62], [2.08, 15.53, 9.54], [4.15, 15.17, 9.69], [2.08, 12.91, 10.58], [4.15, 12.6, 10.7], [2.08, 16.05, 11.56], [4.16, 15.71, 11.7], [2.08, 14.08, 12.37], [4.16, 13.74, 12.51], [4.16, 11.77, 13.33], [2.08, 11.43, 13.47], [2.08, 14.54, 14.43], [0.0, 14.2, 14.57], [4.16, 12.23, 15.39], [2.08, 11.89, 15.53], [2.08, 15.68, 16.2], [4.16, 15.34, 16.35], [4.16, 13.37, 17.16], [2.08, 13.03, 17.31], [2.08, 16.13, 18.26], [0.0, 15.79, 18.41], [4.16, 13.83, 19.22], [2.08, 13.49, 19.37], [0.0, 11.86, 20.02], [2.08, 11.52, 20.18], [0.0, 14.98, 21.0], [2.08, 14.68, 21.13], [0.0, 12.35, 22.06], [2.08, 12.04, 22.19], [0.0, 15.48, 23.08], [2.08, 15.14, 23.27], [0.01, 13.48, 23.85], [2.08, 13.21, 23.93], [2.08, 11.44, 24.78], [0.0, 11.12, 24.99], [4.15, 16.44, 6.71], [2.07, 16.21, 6.99], [4.15, 19.8, 7.77], [2.07, 19.52, 7.85], [4.15, 17.84, 8.4], [2.07, 17.49, 8.62], [4.15, 20.94, 9.54], [2.08, 20.57, 9.69], [4.16, 18.32, 10.58], [2.08, 18.01, 10.7], [4.16, 21.46, 11.56], [2.08, 21.12, 11.7], [4.16, 19.49, 12.37], [2.08, 19.15, 12.51], [2.08, 17.18, 13.33], [4.16, 16.84, 13.47], [4.16, 19.95, 14.43], [2.08, 19.61, 14.57], [2.08, 17.64, 15.39], [0.0, 17.3, 15.53], [4.16, 21.09, 16.2], [2.08, 20.74, 16.35], [2.08, 18.78, 17.16], [4.16, 18.44, 17.31], [4.16, 21.54, 18.26], [2.08, 21.2, 18.41], [2.08, 19.24, 19.22], [0.0, 18.9, 19.37], [2.08, 17.26, 20.0], [0.0, 16.93, 20.17], [2.08, 20.36, 21.02], [0.0, 20.03, 21.19], [2.08, 17.81, 22.04], [0.01, 17.44, 22.18], [2.08, 20.88, 23.14], [0.0, 20.53, 23.37], [2.08, 18.82, 23.8], [0.0, 18.56, 24.03], [0.01, 16.67, 24.74], [2.08, 16.56, 24.94], [2.07, 0.21, 6.71], [4.15, 21.62, 6.99], [2.07, 3.57, 7.77], [4.15, 3.29, 7.85], [2.08, 1.61, 8.4], [4.15, 1.27, 8.62], [2.08, 4.71, 9.54], [4.15, 4.35, 9.69], [2.08, 2.09, 10.58], [4.15, 1.78, 10.7], [2.08, 5.23, 11.56], [4.16, 4.89, 11.7], [2.08, 3.26, 12.37], [4.16, 2.92, 12.51], [4.16, 0.96, 13.33], [2.08, 0.62, 13.47], [2.08, 3.72, 14.43], [0.0, 3.38, 14.57], [4.16, 1.42, 15.39], [2.08, 1.08, 15.53], [2.08, 4.86, 16.2], [4.16, 4.52, 16.35], [4.16, 2.56, 17.16], [2.08, 2.21, 17.31], [2.08, 5.32, 18.26], [0.0, 4.98, 18.41], [4.16, 3.01, 19.22], [2.08, 2.67, 19.37], [0.0, 1.04, 20.02], [2.08, 0.7, 20.19], [0.0, 4.16, 21.01], [2.08, 3.84, 21.18], [0.0, 1.57, 22.07], [2.08, 1.19, 22.21], [0.01, 4.66, 23.14], [2.09, 4.32, 23.29], [0.01, 2.62, 23.83], [2.09, 2.36, 24.01], [2.08, 0.5, 24.8], [0.0, 0.28, 25.02], [4.15, 5.62, 6.71], [2.07, 5.4, 6.99], [4.15, 8.98, 7.77], [2.07, 8.7, 7.85], [4.15, 7.02, 8.4], [2.07, 6.67, 8.62], [4.15, 10.12, 9.54], [2.08, 9.76, 9.69], [4.16, 7.5, 10.58], [2.08, 7.19, 10.7], [4.16, 10.64, 11.56], [2.08, 10.3, 11.7], [4.16, 8.67, 12.37], [2.08, 8.33, 12.51], [2.08, 6.37, 13.33], [4.16, 6.03, 13.47], [4.16, 9.13, 14.43], [2.08, 8.79, 14.57], [2.08, 6.82, 15.39], [0.0, 6.48, 15.53], [4.16, 10.27, 16.2], [2.08, 9.93, 16.35], [2.08, 7.96, 17.16], [4.16, 7.62, 17.31], [4.16, 10.73, 18.26], [2.08, 10.39, 18.41], [2.08, 8.42, 19.22], [0.0, 8.08, 19.37], [2.08, 6.45, 20.02], [0.0, 6.11, 20.19], [2.08, 9.56, 21.02], [0.0, 9.22, 21.19], [2.08, 6.99, 22.08], [0.01, 6.64, 22.2], [2.08, 10.09, 23.15], [0.0, 9.77, 23.31], [2.09, 8.07, 23.83], [0.01, 7.79, 24.02], [0.02, 5.94, 24.77], [2.09, 5.7, 25.04], [2.29, 10.94, 50.89], [2.29, 13.34, 48.78], [0.21, 9.7, 48.79], [2.29, 8.5, 47.05], [0.21, 12.14, 47.05], [2.29, 10.92, 45.31], [0.21, 14.52, 45.31], [0.21, 9.72, 42.9], [2.29, 13.32, 42.9], [0.21, 12.12, 40.5], [2.29, 8.52, 40.5], [0.21, 14.52, 38.8], [2.29, 10.92, 38.8], [0.21, 9.72, 37.1], [2.29, 13.32, 37.1], [2.29, 8.52, 34.69], [0.21, 12.12, 34.69], [2.28, 11.03, 32.38], [0.23, 14.42, 32.17], [2.31, 13.32, 30.26], [0.2, 9.78, 30.77], [2.28, 8.51, 29.12], [0.23, 11.93, 28.7], [0.18, 9.02, 26.82], [2.29, 18.15, 50.89], [2.29, 20.55, 48.78], [0.21, 16.91, 48.79], [2.29, 15.71, 47.05], [0.21, 19.35, 47.05], [2.29, 18.13, 45.31], [0.21, 0.1, 45.31], [0.21, 16.93, 42.9], [2.29, 20.53, 42.9], [0.21, 19.33, 40.5], [2.29, 15.73, 40.5], [0.21, 0.1, 38.8], [2.29, 18.13, 38.8], [0.21, 16.93, 37.1], [2.29, 20.53, 37.1], [2.29, 15.73, 34.69], [0.21, 19.33, 34.69], [2.3, 18.06, 32.41], [0.2, 0.21, 32.45], [2.28, 20.53, 30.84], [0.23, 16.86, 30.58], [2.31, 15.85, 28.74], [0.21, 19.43, 29.16], [2.28, 18.69, 26.96], [2.29, 3.73, 50.89], [2.29, 6.13, 48.78], [0.21, 2.49, 48.79], [2.29, 1.29, 47.05], [0.21, 4.92, 47.05], [2.29, 3.71, 45.31], [0.21, 7.31, 45.31], [0.21, 2.51, 42.9], [2.29, 6.11, 42.9], [0.21, 4.91, 40.5], [2.29, 1.3, 40.5], [0.21, 7.31, 38.8], [2.29, 3.71, 38.8], [0.21, 2.51, 37.1], [2.29, 6.11, 37.1], [2.29, 1.3, 34.69], [0.21, 4.91, 34.69], [2.27, 3.64, 32.27], [0.19, 7.27, 32.39], [2.27, 6.09, 30.62], [0.19, 2.46, 30.47], [2.27, 1.11, 28.84], [0.18, 4.99, 28.76], [2.25, 3.51, 26.8]], "relaxed_positions_A": [[2.07, 11.03, 6.71], [4.15, 10.81, 6.99], [2.07, 14.39, 7.77], [4.15, 14.11, 7.85], [2.08, 12.43, 8.4], [4.15, 12.08, 8.62], [2.08, 15.53, 9.54], [4.15, 15.17, 9.69], [2.08, 12.91, 10.58], [4.15, 12.6, 10.7], [2.08, 16.05, 11.56], [4.16, 15.71, 11.7], [2.08, 14.08, 12.37], [4.16, 13.74, 12.51], [4.16, 11.77, 13.33], [2.08, 11.43, 13.47], [2.08, 14.54, 14.43], [0.0, 14.2, 14.57], [4.16, 12.23, 15.39], [2.08, 11.89, 15.53], [2.08, 15.68, 16.2], [4.16, 15.34, 16.35], [4.16, 13.37, 17.16], [2.08, 13.03, 17.31], [2.08, 16.13, 18.26], [0.0, 15.79, 18.41], [4.16, 13.83, 19.22], [2.08, 13.49, 19.37], [0.0, 11.87, 20.03], [2.08, 11.52, 20.18], [0.0, 14.97, 21.02], [2.08, 14.67, 21.13], [0.0, 12.34, 22.06], [2.08, 12.04, 22.2], [0.0, 15.48, 23.08], [2.08, 15.13, 23.3], [0.0, 13.48, 23.89], [2.08, 13.2, 23.93], [2.08, 11.43, 24.79], [0.0, 11.11, 24.99], [4.15, 16.44, 6.71], [2.07, 16.21, 6.99], [4.15, 19.8, 7.77], [2.07, 19.52, 7.85], [4.15, 17.84, 8.4], [2.07, 17.49, 8.62], [4.15, 20.94, 9.54], [2.08, 20.57, 9.69], [4.16, 18.32, 10.58], [2.08, 18.01, 10.7], [4.16, 21.46, 11.56], [2.08, 21.12, 11.7], [4.16, 19.49, 12.37], [2.08, 19.15, 12.51], [2.08, 17.18, 13.33], [4.16, 16.84, 13.47], [4.16, 19.95, 14.43], [2.08, 19.61, 14.57], [2.08, 17.64, 15.39], [0.0, 17.3, 15.53], [4.16, 21.09, 16.2], [2.08, 20.74, 16.35], [2.08, 18.78, 17.16], [4.16, 18.44, 17.31], [4.16, 21.54, 18.26], [2.08, 21.2, 18.41], [2.08, 19.24, 19.22], [0.0, 18.9, 19.37], [2.08, 17.26, 20.02], [0.0, 16.93, 20.17], [2.08, 20.36, 21.04], [0.0, 20.02, 21.19], [2.08, 17.83, 22.04], [0.0, 17.44, 22.2], [2.08, 20.88, 23.15], [0.0, 20.53, 23.41], [2.08, 18.83, 23.81], [-0.0, 18.55, 24.03], [0.01, 16.66, 24.75], [2.08, 16.52, 24.95], [2.07, 0.21, 6.71], [4.15, 21.62, 6.99], [2.07, 3.57, 7.77], [4.15, 3.29, 7.85], [2.08, 1.61, 8.4], [4.15, 1.27, 8.62], [2.08, 4.71, 9.54], [4.15, 4.35, 9.69], [2.08, 2.09, 10.58], [4.15, 1.78, 10.7], [2.08, 5.23, 11.56], [4.16, 4.89, 11.7], [2.08, 3.26, 12.37], [4.16, 2.92, 12.51], [4.16, 0.96, 13.33], [2.08, 0.62, 13.47], [2.08, 3.72, 14.43], [0.0, 3.38, 14.57], [4.16, 1.42, 15.39], [2.08, 1.08, 15.53], [2.08, 4.86, 16.2], [4.16, 4.52, 16.35], [4.16, 2.56, 17.16], [2.08, 2.21, 17.31], [2.08, 5.32, 18.26], [0.0, 4.98, 18.41], [4.16, 3.01, 19.22], [2.08, 2.67, 19.37], [0.0, 1.04, 20.04], [2.08, 0.7, 20.2], [0.0, 4.15, 21.03], [2.08, 3.83, 21.18], [0.0, 1.58, 22.08], [2.08, 1.19, 22.23], [0.0, 4.66, 23.13], [2.08, 4.32, 23.31], [0.01, 2.62, 23.85], [2.08, 2.36, 24.02], [2.08, 0.51, 24.83], [0.0, 0.28, 25.02], [4.15, 5.62, 6.71], [2.07, 5.4, 6.99], [4.15, 8.98, 7.77], [2.07, 8.7, 7.85], [4.15, 7.02, 8.4], [2.07, 6.67, 8.62], [4.15, 10.12, 9.54], [2.08, 9.76, 9.69], [4.16, 7.5, 10.58], [2.08, 7.19, 10.7], [4.16, 10.64, 11.56], [2.08, 10.3, 11.7], [4.16, 8.67, 12.37], [2.08, 8.33, 12.51], [2.08, 6.37, 13.33], [4.16, 6.03, 13.47], [4.16, 9.13, 14.43], [2.08, 8.79, 14.57], [2.08, 6.82, 15.39], [0.0, 6.48, 15.53], [4.16, 10.27, 16.2], [2.08, 9.93, 16.35], [2.08, 7.96, 17.16], [4.16, 7.62, 17.31], [4.16, 10.73, 18.26], [2.08, 10.39, 18.41], [2.08, 8.42, 19.22], [0.0, 8.08, 19.37], [2.08, 6.45, 20.03], [0.0, 6.11, 20.19], [2.08, 9.57, 21.03], [0.0, 9.2, 21.19], [2.08, 6.99, 22.07], [0.0, 6.64, 22.21], [2.08, 10.08, 23.14], [0.0, 9.77, 23.33], [2.09, 8.08, 23.84], [0.01, 7.79, 24.01], [0.01, 5.94, 24.77], [2.09, 5.67, 25.02], [2.27, 10.93, 50.87], [2.27, 13.33, 48.76], [0.19, 9.69, 48.77], [2.27, 8.49, 47.03], [0.19, 12.12, 47.03], [2.27, 10.91, 45.29], [0.19, 14.51, 45.29], [0.19, 9.71, 42.88], [2.27, 13.31, 42.88], [0.2, 12.11, 40.48], [2.27, 8.5, 40.48], [0.19, 14.51, 38.78], [2.27, 10.91, 38.78], [0.19, 9.71, 37.08], [2.27, 13.31, 37.08], [2.27, 8.5, 34.67], [0.19, 12.11, 34.67], [2.27, 11.02, 32.31], [0.21, 14.42, 32.12], [2.29, 13.31, 30.29], [0.19, 9.77, 30.74], [2.26, 8.49, 29.12], [0.21, 11.94, 28.73], [0.17, 9.04, 26.87], [2.27, 18.14, 50.87], [2.27, 20.54, 48.76], [0.19, 16.9, 48.77], [2.27, 15.7, 47.03], [0.19, 19.34, 47.03], [2.27, 18.12, 45.29], [0.19, 0.09, 45.29], [0.19, 16.92, 42.88], [2.27, 20.52, 42.88], [0.2, 19.32, 40.48], [2.27, 15.72, 40.48], [0.19, 0.09, 38.78], [2.27, 18.12, 38.78], [0.19, 16.92, 37.08], [2.27, 20.52, 37.08], [2.27, 15.72, 34.67], [0.19, 19.32, 34.67], [2.28, 18.06, 32.33], [0.19, 0.18, 32.37], [2.27, 20.52, 30.78], [0.21, 16.86, 30.57], [2.29, 15.81, 28.76], [0.19, 19.42, 29.13], [2.26, 18.61, 26.98], [2.27, 3.72, 50.87], [2.27, 6.12, 48.76], [0.19, 2.48, 48.77], [2.27, 1.28, 47.03], [0.19, 4.91, 47.03], [2.27, 3.7, 45.29], [0.19, 7.3, 45.29], [0.19, 2.5, 42.88], [2.27, 6.1, 42.88], [0.2, 4.9, 40.48], [2.27, 1.29, 40.48], [0.19, 7.3, 38.78], [2.27, 3.7, 38.78], [0.19, 2.49, 37.08], [2.27, 6.1, 37.08], [2.27, 1.29, 34.67], [0.19, 4.9, 34.67], [2.26, 3.64, 32.21], [0.18, 7.27, 32.33], [2.26, 6.1, 30.64], [0.18, 2.45, 30.5], [2.26, 1.14, 28.86], [0.17, 4.98, 28.83], [2.23, 3.55, 26.87]], "largest_force_eV_per_A": 0.061}, "notes_on_the_results": {"warnings": ["In the slab of RbNdSe₂, the elements' potentials have shifted from the bulk's by amounts that differ by 0.44 eV, and their mean places its edges.", "RbNdSe₂'s bare levels, and so the dipole, are those of its partly filled plane, and may be far from a real surface's. So may the line-up, where the crystals hardly bond.", "The joined cell has rearranged, moving an atom of Rb in RbNdSe₂ by 2.8 Å, and another search could end elsewhere."]}, "run_times": ["structure search with the learned potential PET-MAD and D3 (232 atoms): 291 s on 16 vCPUs (AMD EPYC).", "r²SCAN+rVV10 potentials and edges of a bulk crystal in our DFT code, 2 runs (4 to 8 atoms): 4 to 5 s each on 16 vCPUs (AMD EPYC).", "HSE06 band edges of a bulk crystal in our DFT code (8 atoms): 4 s on 16 vCPUs (AMD EPYC).", "HSE06 band edges of a bulk crystal in our DFT code (4 atoms): 32 s on 16 vCPUs (AMD EPYC).", "r²SCAN+rVV10 relaxation of a slab in our DFT code, 3 runs (72 to 232 atoms): 117 to 1,262 s each on 16 vCPUs (AMD EPYC).", "r²SCAN+rVV10 single point of a slab in our DFT code, 3 runs (72 to 232 atoms): 84 to 509 s each on 16 vCPUs (AMD EPYC, Intel Xeon)."]}